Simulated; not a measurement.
{"material": "P-3m1 Ba₃MgNb₂O₉(10-12) on Cmc2₁ SrBi₂Ta₂O₉(110)", "family": "junctions of semiconductors and insulators", "design": {"substrate": "SrBi2Ta2O9", "film": "Ba3MgNb2O9", "fit": 1}, "method": "One abrupt interface between two stoichiometric slabs in vacuum, at 0 K, with the film strained to the substrate. Indices are on the axes of each space group's standard setting. Each crystal was relaxed beforehand in r²SCAN+rVV10 in VASP. The learned potential PET-MAD ranked its faces and endings, and with D3 chose the arrangement, and but for magnetic metals and some other magnets set the film's thinning and inner displacements and each slab's far face, which DFT holds as they are. r²SCAN+rVV10 in our DFT code (PAW, 480 eV, dipole correction) relaxed up to 6 Å on each side of the interface, and the same atoms of each slab alone, for up to three pairs of endings. The values are those of the pair with the highest work of separation less the cost of its two cuts, which is the potential's less what the bare slabs gain in DFT. Band edges are those of the unstrained bulk crystals in HSE06, plus any spin–orbit shift from r²SCAN in VASP, lined up by the atoms' potentials in each slab's middle, and followed to the interface along any field there.", "check_against_measurements": {"summary": "The valence offsets were compared with published measurements on 103 pairs, whatever face was measured, and the conduction offsets on 40, many of them derived from measured gaps. They were 0.91 and 0.93 eV off (root mean square). Half of the valence offsets were within 0.38 eV, but 19 missed by over 1 eV, and the worst by 3.9 eV. Sorted afterwards, those with a face that is said to be made neutral by a partly filled plane, or with a warning of a field, did no better than predicting no change, and those with a gap of over 6 eV were about 1.2 eV off. The work and the dipole are unchecked. About a fifth of the library was added after this comparison: most of its magnets, ordered alloys and semimetals, every crystal of over 24 atoms, and those with Pr, Nd or a noble gas.", "properties": {"valence offset": {"bar": "missed, with a mean error in a change of 0.92 eV, against a bar of 0.35 and 1.76 for predicting no change", "least_change_taken_as_resolved": "0.95 eV"}, "conduction offset": {"bar": "missed, with a mean error in a change of 0.70 eV, against a bar of 0.35 and 1.42 for predicting no change", "least_change_taken_as_resolved": "0.95 eV"}}}, "known_limit": "Our DFT code often warns that a k-mesh, which is shifted off Γ, lacks the crystal's symmetry. For 107 bulk crystals with that warning, the HSE06 gaps were within 0.1 eV of VASP's. Its effect on the slabs is untested.", "warnings": ["Only those faces of SrBi₂Ta₂O₉ that have small cells were tried, so it may have one of lower energy.", "Nothing tests how far the two crystals would react in time, or whether this interface could be grown. Other faces, endings or oxygen contents can give very different values."], "caution": "Some of these results are doubtful; see the notes after them.", "substrate": {"formula": "SrBi2Ta2O9", "space_group": "Cmc2_1", "lattice_lengths_A": [24.755, 5.533, 5.518], "face": "(110)", "cells_in_the_ending": 1, "outer_planes_before_relaxing": "O, BiO at 1.0 Å, TaO₂ at 1.5 Å, SrO₂ at 1.9 Å (the cut goes through a plane of BiO₃, and leaves it partly filled, with O)", "on_the_relaxed_bare_face": "each element's outermost atom lies at a depth of 0.0 Å for O, 0.8 Å for Bi, 1.1 Å for Ta and 1.3 Å for Sr", "hse06_gap_eV": 3.74, "r2scan_rvv10_gap_without_spin_orbit_coupling_eV": 2.9, "spin_orbit_coupling_included": true, "bare_ionisation_energy_eV": 7.32, "bare_electron_affinity_eV": 3.59}, "film": {"formula": "Ba3MgNb2O9", "space_group": "P-3m1", "lattice_lengths_A": [5.762, 5.762, 7.072], "face": "(10-12)", "cells_in_the_ending": 1, "outer_planes_before_relaxing": "O₃, Ba₃MgNb₂O₃ at 1.4 Å, O₆ at 2.9 Å (the cut goes through a plane of O₆, and leaves it partly filled, with O₃)", "on_the_relaxed_bare_face": "each element's outermost atom lies at a depth of 0.0 Å for O, 1.0 Å for Ba, 1.1 Å for Nb and 1.5 Å for Mg", "note": "The lattice lengths are the unstrained crystal's, and the bare levels the strained film's.", "hse06_gap_eV": 4.26, "r2scan_rvv10_gap_without_spin_orbit_coupling_eV": 3.29, "spin_orbit_coupling_included": true, "bare_ionisation_energy_eV": 7.02, "bare_electron_affinity_eV": 2.76}, "fit": "1 cell of Ba₃MgNb₂O₉(10-12) on 1 of SrBi₂Ta₂O₉(110), with [1-210] along [001], in 70.0 Å² and 217 atoms; the film is strained by +3.7% and −4.2% in the plane and +0.2% along its normal", "values": {"valence_offset_eV": 0.31, "conduction_offset_eV": 0.83, "work_of_separation_J_per_m2": 1.93, "shortest_distance_across_A": 1.95, "interface_dipole_eV": 0.01, "alignment": "staggered (type II), with the lower conduction edge in SrBi₂Ta₂O₉ and the higher valence edge in Ba₃MgNb₂O₉"}, "standard_errors": {"work_of_separation_J_per_m2": 0.01, "valence_offset_eV": 0.01, "conduction_offset_eV": 0.01, "interface_dipole_eV": 0.11}, "definitions": {"valence_offset_eV": "The film's valence edge less the substrate's.", "conduction_offset_eV": "The film's conduction edge less the substrate's.", "work_of_separation_J_per_m2": "The energy to part the interface into two relaxed slabs, with the film still strained.", "shortest_distance_across_A": "The shortest distance between an atom of the substrate and one of the film.", "interface_dipole_eV": "How far joining raises the film's levels against the substrate's, from where a common vacuum level puts them.", "standard_errors": "Rough allowances for tied endings, a field in a slab, charge in r²SCAN's bands or a semimetal's gap on the k-mesh. They aren't statistical, and leave out the method's own error."}, "search": ["the learned potential PET-MAD, with D3's dispersion, relaxed 96 placings of 3 pairs of endings, and has a work of separation of 1.94 J/m² for this one", "SrBi₂Ta₂O₉ ends, before relaxing and in one cell of its face, in O, BiO at 1.0 Å, TaO₂ at 1.5 Å, SrO₂ at 1.9 Å (the cut goes through a plane of BiO₃, and leaves it partly filled, with O)", "Ba₃MgNb₂O₉ ends, before relaxing and in one cell of its face, in O₃, Ba₃MgNb₂O₃ at 1.4 Å, O₆ at 2.9 Å (the cut goes through a plane of O₆, and leaves it partly filled, with O₃)"], "other_endings": ["in the same DFT with SrBi₂Ta₂O₉ ending in O, BiO at 0.8 Å, TaO₂ at 1.3 Å, SrO₂ at 1.7 Å (the cut goes through a plane of BiO₂, and leaves it partly filled, with O), which ranks 0.02 J/m² behind: valence offset +0.33 eV, conduction offset +0.85 eV, dipole +0.22 eV and work of separation 1.92 J/m², with a bare ionisation energy of 7.13 eV for SrBi₂Ta₂O₉ and O–Ta nearest across (its joined cell's furthest atom, of Ba, moved 1.85 Å; less sure, for a rearranged joined cell and the start of a reaction or of mixing)", "in the same DFT with SrBi₂Ta₂O₉ ending in BiO, O at 0.4 Å, O at 0.7 Å, Ta at 1.2 Å (the cut goes through a plane of BiO₃, and leaves it partly filled, with BiO), which ranks 0.55 J/m² behind: valence offset −0.21 eV, conduction offset +0.32 eV, dipole −0.05 eV and work of separation 1.36 J/m², with a bare ionisation energy of 6.87 eV for SrBi₂Ta₂O₉ and Mg–O nearest across (its joined cell's furthest atom, of O, moved 1.98 Å; less sure, for a rearranged joined cell)", "another pair of endings ties with the first, in this ranking or in the potential's alone, so its values could have come first"], "bonding": "shortest distance across 1.95 Å (O–Ta, the film's atom first); contacts within 1.17 times their covalent radii and 0.7 Å of both atoms' shortest: O–Ta 1.4 per nm² at 1.95 Å, Nb–O 1.4 per nm² at 2.17 Å, O–Bi 2.9 per nm² at 2.27–2.29 Å, Ba–O 11.4 per nm² at 2.62–3.07 Å, O–Sr 2.9 per nm² at 2.63–2.64 Å", "structure": {"cell_A": [[5.518, 0.0, 0.0], [0.0, 12.683, 0.0], [0.0, 0.0, 56.0]], "symbols": "O O Bi O Ta O O Sr O Ta O O O Bi Bi O O O Ta O Sr O O Ta O O Bi O O Bi O O Ta O O Sr O Ta O O O Bi Bi O O O Ta O Sr O O Ta O O Bi O O Bi O O Ta O O Sr O Ta O O O Bi Bi O O O Ta O Sr O O Ta O O Bi O O Bi O O Ta O O Sr O Ta O O O Bi Bi O O O Ta O Sr O O Ta O Bi O O O O O Nb O Ba Ba Mg O Ba O Nb O O O O O O Nb O Ba Ba Mg O Ba O Nb O O O O O O Nb O Ba Ba Mg O Ba O Nb O O O O O O Nb O Ba Ba Mg O Ba O Nb O O O O O O Nb O Ba Ba Mg O Ba O Nb O O O O O O Nb O Ba Ba Mg O Ba O Nb O O O O O O Nb O Ba Ba Mg O Ba O Nb O O O", "substrate_atoms": 112, "positions_from_the_learned_potential_A": [[1.29, 2.88, 6.73], [1.29, 6.8, 7.56], [5.27, 12.46, 7.58], [3.26, 0.93, 7.63], [2.68, 2.72, 7.87], [3.15, 4.7, 7.8], [1.18, 10.9, 8.34], [0.08, 4.67, 7.99], [4.05, 10.92, 8.35], [2.62, 6.5, 8.75], [1.6, 2.76, 9.39], [4.35, 2.81, 9.26], [2.97, 8.2, 9.44], [5.34, 9.42, 9.4], [2.55, 11.75, 9.73], [0.13, 0.38, 9.57], [1.51, 5.7, 10.01], [4.31, 5.87, 9.98], [0.05, 2.05, 10.53], [1.32, 10.31, 10.95], [2.89, 3.95, 11.11], [4.07, 10.3, 11.01], [0.14, 3.88, 11.34], [0.05, 5.98, 11.42], [0.29, 7.83, 11.47], [1.54, 1.56, 11.83], [2.53, 8.77, 11.86], [4.3, 1.58, 11.91], [1.6, 5.7, 12.69], [5.3, 11.14, 12.78], [4.36, 5.65, 12.92], [2.91, 12.07, 13.18], [2.83, 1.27, 13.25], [2.89, 3.37, 13.47], [1.3, 9.64, 13.64], [0.03, 3.32, 13.69], [4.06, 9.62, 13.74], [2.83, 5.37, 14.16], [1.41, 1.36, 14.59], [4.17, 1.33, 14.75], [2.91, 7.1, 14.9], [5.3, 8.11, 14.94], [2.55, 10.61, 15.15], [0.15, 11.62, 15.19], [1.41, 4.71, 15.34], [4.17, 4.67, 15.5], [0.07, 0.67, 15.93], [1.3, 9.1, 16.35], [2.79, 2.71, 16.4], [4.06, 9.08, 16.46], [0.13, 2.67, 16.62], [0.07, 4.77, 16.84], [0.15, 6.65, 16.92], [1.6, 0.39, 17.17], [2.55, 7.58, 17.31], [4.36, 0.34, 17.4], [1.6, 4.49, 18.09], [5.3, 9.93, 18.18], [4.36, 4.44, 18.32], [2.91, 10.86, 18.58], [2.83, 0.06, 18.65], [2.89, 2.16, 18.87], [1.3, 8.43, 19.04], [0.03, 2.11, 19.09], [4.06, 8.41, 19.14], [2.83, 4.16, 19.56], [1.41, 0.16, 19.99], [4.17, 0.12, 20.15], [2.91, 5.89, 20.3], [5.3, 6.9, 20.34], [2.55, 9.4, 20.55], [0.15, 10.41, 20.59], [1.41, 3.5, 20.74], [4.17, 3.46, 20.9], [0.07, 12.14, 21.33], [1.3, 7.89, 21.75], [2.79, 1.51, 21.8], [4.06, 7.87, 21.86], [0.13, 1.46, 22.02], [0.07, 3.56, 22.24], [0.15, 5.44, 22.32], [1.6, 11.86, 22.57], [2.55, 6.37, 22.71], [4.36, 11.81, 22.8], [1.56, 3.21, 23.55], [5.27, 8.8, 23.42], [4.34, 3.19, 23.68], [3.03, 9.73, 23.93], [2.76, 11.59, 24.09], [2.92, 0.93, 24.22], [1.32, 7.37, 24.37], [0.06, 0.94, 24.46], [4.12, 7.27, 24.41], [2.87, 2.88, 24.99], [1.37, 11.64, 25.43], [4.08, 11.65, 25.71], [2.98, 4.64, 25.58], [5.42, 5.79, 25.63], [2.63, 8.24, 25.9], [0.54, 9.39, 26.63], [1.5, 2.22, 26.23], [4.24, 2.11, 26.29], [5.42, 11.13, 26.88], [1.43, 6.7, 26.93], [2.86, 0.45, 27.65], [4.1, 6.78, 27.0], [0.42, 0.14, 27.68], [0.12, 2.42, 27.7], [0.05, 4.25, 27.65], [2.78, 5.24, 27.89], [4.46, 10.72, 28.47], [4.3, 2.06, 29.08], [1.35, 6.43, 49.15], [4.31, 2.11, 49.27], [1.46, 2.1, 49.27], [2.88, 1.87, 48.21], [2.96, 8.49, 48.11], [0.12, 4.14, 48.37], [0.11, 8.4, 47.92], [2.89, 10.52, 47.76], [2.91, 4.42, 47.95], [0.12, 0.13, 47.99], [2.88, 12.57, 48.12], [2.71, 6.35, 47.88], [1.65, 6.46, 46.39], [4.43, 6.45, 46.83], [4.26, 2.0, 46.51], [1.52, 2.03, 46.52], [1.44, 10.57, 46.56], [4.33, 10.63, 46.54], [0.13, 10.58, 45.15], [0.12, 4.13, 45.15], [2.89, 0.07, 45.07], [2.89, 4.2, 45.15], [0.1, 6.36, 45.13], [0.14, 12.63, 45.07], [2.9, 8.44, 45.06], [0.12, 8.61, 45.09], [0.13, 2.21, 45.08], [4.27, 2.09, 43.7], [1.49, 2.09, 43.7], [1.51, 10.58, 43.66], [4.26, 10.58, 43.66], [4.25, 6.38, 43.62], [1.51, 6.38, 43.62], [2.88, 6.31, 42.29], [2.88, 12.56, 42.21], [0.12, 8.47, 42.21], [0.12, 0.03, 42.22], [2.88, 2.13, 42.22], [2.88, 8.47, 42.22], [0.13, 4.22, 42.21], [2.89, 4.37, 42.22], [2.88, 10.63, 42.14], [1.51, 10.55, 40.81], [4.25, 10.56, 40.81], [4.26, 6.36, 40.77], [1.51, 6.36, 40.77], [1.5, 2.16, 40.73], [4.27, 2.16, 40.73], [0.12, 2.08, 39.4], [0.12, 8.34, 39.32], [2.88, 4.24, 39.32], [2.88, 8.49, 39.33], [0.12, 10.59, 39.33], [0.12, 4.25, 39.33], [2.88, 12.68, 39.32], [0.13, 0.15, 39.33], [0.12, 6.41, 39.25], [4.27, 6.33, 37.92], [1.49, 6.33, 37.92], [1.51, 2.13, 37.88], [4.26, 2.14, 37.88], [4.25, 10.62, 37.84], [1.51, 10.62, 37.84], [2.88, 10.54, 36.51], [2.88, 4.12, 36.43], [0.12, 0.02, 36.43], [0.12, 4.27, 36.44], [2.88, 6.37, 36.43], [2.88, 0.02, 36.44], [0.13, 8.46, 36.43], [2.89, 8.61, 36.44], [2.88, 2.18, 36.36], [1.51, 2.11, 35.03], [4.25, 2.11, 35.03], [4.26, 10.6, 34.99], [1.51, 10.6, 34.99], [1.5, 6.39, 34.94], [4.27, 6.39, 34.95], [0.12, 6.38, 33.62], [0.14, 12.55, 33.59], [2.9, 8.56, 33.62], [2.89, 0.01, 33.56], [0.12, 2.0, 33.51], [0.13, 8.52, 33.65], [2.87, 4.25, 33.54], [0.11, 4.42, 33.48], [0.15, 10.61, 33.41], [4.3, 10.64, 32.1], [1.52, 10.62, 32.1], [1.55, 6.45, 32.19], [4.21, 6.48, 32.17], [4.25, 1.89, 31.97], [1.49, 1.92, 31.98], [2.86, 2.09, 30.68], [2.86, 8.61, 30.4], [0.1, 4.32, 30.68], [5.52, 8.16, 28.87], [2.96, 10.63, 30.7], [2.88, 3.97, 30.8], [0.09, 12.66, 30.51], [2.8, 12.64, 30.26], [2.85, 6.78, 30.75], [1.53, 6.18, 29.54], [4.13, 6.12, 29.53], [1.49, 2.21, 29.08]], "relaxed_positions_A": [[1.29, 2.88, 6.73], [1.29, 6.8, 7.56], [5.27, 12.46, 7.58], [3.26, 0.93, 7.63], [2.68, 2.72, 7.87], [3.15, 4.7, 7.8], [1.18, 10.9, 8.34], [0.08, 4.67, 7.99], [4.05, 10.92, 8.35], [2.62, 6.5, 8.75], [1.6, 2.76, 9.39], [4.35, 2.81, 9.26], [2.97, 8.2, 9.44], [5.34, 9.42, 9.4], [2.55, 11.75, 9.73], [0.13, 0.38, 9.57], [1.51, 5.7, 10.01], [4.31, 5.87, 9.98], [0.05, 2.05, 10.53], [1.32, 10.31, 10.95], [2.89, 3.95, 11.11], [4.07, 10.3, 11.01], [0.14, 3.88, 11.34], [0.05, 5.98, 11.42], [0.29, 7.83, 11.47], [1.54, 1.56, 11.83], [2.53, 8.77, 11.86], [4.3, 1.58, 11.91], [1.6, 5.7, 12.69], [5.3, 11.14, 12.78], [4.36, 5.65, 12.92], [2.91, 12.07, 13.18], [2.83, 1.27, 13.25], [2.89, 3.37, 13.47], [1.3, 9.64, 13.64], [0.03, 3.32, 13.69], [4.06, 9.62, 13.74], [2.83, 5.37, 14.16], [1.41, 1.36, 14.59], [4.17, 1.33, 14.75], [2.91, 7.1, 14.9], [5.3, 8.11, 14.94], [2.55, 10.61, 15.15], [0.15, 11.62, 15.19], [1.41, 4.71, 15.34], [4.17, 4.67, 15.5], [0.07, 0.67, 15.93], [1.3, 9.1, 16.35], [2.79, 2.71, 16.4], [4.06, 9.08, 16.46], [0.13, 2.67, 16.62], [0.07, 4.77, 16.84], [0.15, 6.65, 16.92], [1.6, 0.39, 17.17], [2.55, 7.58, 17.31], [4.36, 0.34, 17.4], [1.6, 4.49, 18.09], [5.3, 9.93, 18.18], [4.36, 4.44, 18.32], [2.91, 10.86, 18.58], [2.83, 0.06, 18.65], [2.89, 2.16, 18.87], [1.3, 8.43, 19.04], [0.03, 2.11, 19.09], [4.06, 8.41, 19.14], [2.83, 4.16, 19.56], [1.41, 0.16, 19.99], [4.17, 0.12, 20.15], [2.91, 5.89, 20.3], [5.3, 6.9, 20.34], [2.55, 9.4, 20.55], [0.15, 10.41, 20.59], [1.41, 3.5, 20.74], [4.17, 3.46, 20.9], [0.07, 12.14, 21.33], [1.3, 7.89, 21.75], [2.79, 1.51, 21.8], [4.06, 7.87, 21.86], [0.13, 1.46, 22.02], [0.07, 3.56, 22.24], [0.15, 5.44, 22.32], [1.6, 11.86, 22.57], [2.55, 6.37, 22.71], [4.36, 11.81, 22.8], [1.57, 3.21, 23.54], [5.27, 8.78, 23.43], [4.35, 3.18, 23.68], [3.04, 9.72, 23.92], [2.75, 11.58, 24.09], [2.91, 0.92, 24.21], [1.33, 7.35, 24.38], [0.06, 0.93, 24.46], [4.13, 7.25, 24.42], [2.87, 2.88, 24.99], [1.35, 11.62, 25.4], [4.06, 11.66, 25.71], [2.99, 4.63, 25.57], [5.43, 5.78, 25.64], [2.64, 8.22, 25.9], [0.57, 9.4, 26.65], [1.49, 2.23, 26.23], [4.24, 2.1, 26.29], [5.4, 11.13, 26.89], [1.43, 6.7, 26.94], [2.86, 0.44, 27.67], [4.11, 6.76, 27.01], [0.42, 0.12, 27.68], [0.11, 2.42, 27.71], [0.03, 4.24, 27.65], [2.78, 5.23, 27.9], [4.43, 10.72, 28.46], [4.3, 2.06, 29.08], [1.34, 6.43, 49.15], [4.3, 2.11, 49.27], [1.45, 2.1, 49.27], [2.88, 1.87, 48.21], [2.95, 8.5, 48.11], [0.11, 4.14, 48.37], [0.11, 8.4, 47.91], [2.89, 10.52, 47.76], [2.9, 4.42, 47.95], [0.12, 0.14, 47.99], [2.88, 12.58, 48.11], [2.7, 6.35, 47.88], [1.64, 6.46, 46.39], [4.42, 6.45, 46.83], [4.25, 2.0, 46.51], [1.51, 2.03, 46.51], [1.43, 10.58, 46.56], [4.33, 10.63, 46.54], [0.12, 10.58, 45.15], [0.11, 4.13, 45.14], [2.88, 0.08, 45.07], [2.88, 4.2, 45.15], [0.09, 6.36, 45.13], [0.13, 12.64, 45.07], [2.89, 8.45, 45.06], [0.11, 8.62, 45.09], [0.12, 2.22, 45.08], [4.27, 2.1, 43.7], [1.49, 2.1, 43.7], [1.5, 10.58, 43.66], [4.26, 10.58, 43.66], [4.25, 6.38, 43.62], [1.51, 6.38, 43.62], [2.88, 6.31, 42.29], [2.88, 12.57, 42.21], [0.12, 8.47, 42.21], [0.12, 0.04, 42.22], [2.88, 2.13, 42.21], [2.88, 8.47, 42.22], [0.12, 4.22, 42.21], [2.88, 4.37, 42.22], [2.88, 10.63, 42.14], [1.51, 10.56, 40.81], [4.25, 10.56, 40.81], [4.26, 6.36, 40.77], [1.5, 6.36, 40.77], [1.49, 2.16, 40.73], [4.27, 2.16, 40.73], [0.12, 2.09, 39.4], [0.12, 8.35, 39.32], [2.88, 4.25, 39.32], [2.88, 8.5, 39.33], [0.12, 10.59, 39.32], [0.12, 4.25, 39.32], [2.88, 12.69, 39.32], [0.12, 0.15, 39.33], [0.12, 6.41, 39.25], [4.27, 6.34, 37.92], [1.49, 6.34, 37.92], [1.5, 2.14, 37.88], [4.26, 2.14, 37.88], [4.25, 10.62, 37.83], [1.51, 10.62, 37.83], [2.88, 10.55, 36.51], [2.88, 4.12, 36.42], [0.12, 0.03, 36.43], [0.12, 4.28, 36.44], [2.88, 6.37, 36.43], [2.88, 0.03, 36.43], [0.12, 8.46, 36.43], [2.88, 8.61, 36.44], [2.88, 2.19, 36.36], [1.51, 2.11, 35.03], [4.25, 2.12, 35.03], [4.26, 10.6, 34.99], [1.5, 10.6, 34.98], [1.49, 6.4, 34.94], [4.27, 6.4, 34.94], [0.11, 6.39, 33.62], [0.13, 12.55, 33.59], [2.89, 8.56, 33.62], [2.88, 0.01, 33.57], [0.11, 2.0, 33.52], [0.13, 8.52, 33.64], [2.87, 4.26, 33.56], [0.1, 4.43, 33.47], [0.14, 10.61, 33.42], [4.29, 10.65, 32.11], [1.51, 10.63, 32.1], [1.55, 6.44, 32.18], [4.2, 6.48, 32.17], [4.25, 1.89, 31.97], [1.48, 1.92, 31.98], [2.85, 2.1, 30.69], [2.85, 8.61, 30.39], [0.1, 4.32, 30.7], [5.51, 8.16, 28.88], [2.95, 10.63, 30.71], [2.88, 3.97, 30.8], [0.09, 12.65, 30.53], [2.79, 12.66, 30.26], [2.84, 6.78, 30.76], [1.52, 6.17, 29.54], [4.12, 6.11, 29.53], [1.5, 2.22, 29.07]], "largest_force_eV_per_A": 0.077}, "notes_on_the_results": {"warnings": ["SrBi₂Ta₂O₉'s bare levels, and so the dipole, are those of its partly filled plane, and may be far from a real surface's. So may the line-up, where the crystals hardly bond.", "Ba₃MgNb₂O₉'s bare levels, and so the dipole, are those of its partly filled plane, and may be far from a real surface's. So may the line-up, where the crystals hardly bond.", "The joined cell has rearranged, moving an atom of Ba in Ba₃MgNb₂O₉ by 1.8 Å, and another search could end elsewhere.", "The crystals have begun to react or mix, and the values include that. These atoms have lost at least half of their shortest bonds to their own crystal, and are bonded to the other: 1 Ba of Ba₃MgNb₂O₉ (from O to O)."]}, "run_times": ["structure search with the learned potential PET-MAD and D3 (217 atoms): 1,926 s on 16 vCPUs (AMD EPYC).", "r²SCAN+rVV10 potentials and edges of a bulk crystal in our DFT code, 2 runs (15 to 28 atoms): 8 to 16 s each on 16 vCPUs (AMD EPYC).", "HSE06 band edges of a bulk crystal in our DFT code (28 atoms): 33 s on 60 vCPUs (AMD EPYC).", "HSE06 band edges of a bulk crystal in our DFT code (15 atoms): 10 s on 16 vCPUs (AMD EPYC).", "r²SCAN+rVV10 relaxation of a slab in our DFT code, 7 runs (105 to 217 atoms): 108 to 1,967 s each on 16 vCPUs (AMD EPYC, Intel Xeon).", "r²SCAN+rVV10 single point of a slab in our DFT code, 7 runs (105 to 217 atoms): 64 to 465 s each on 16 vCPUs (Intel Xeon)."]}